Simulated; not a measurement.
{"series": "Single impacts of Ar at 50 eV on Si(100), at 55° from the normal, aimed at point 2 of an evenly scattered sequence", "what_changes": "the surface's ending or coverage, and with it the atoms at the aim", "about": "These values are gathered from the members' own records, and the series may have further members that aren't given here. A pair of members is compared in the methods that have both. The methods disagree on it if two put it in opposite orders, each by more than any stated margin, and it's otherwise too close to tell if one is within that margin. Signs are counted likewise. A percentage is null where the mean size is within the margin. Agreement between methods doesn't show that they're right.", "quantities": [{"quantity": "the share of its energy that the projectile takes away, in %", "methods_and_checks": ["Each value is from one trajectory of a neutral atom into a slab at rest, by Born–Oppenheimer dynamics in VASP in the functional that is named. It hasn't been checked against measurements. The periodic cells are small, which can change what leaves and the damage. Such cells were tested against much larger ones with Ar, on a learned potential. Where either cell lost an atom off its top, both lost as many in about 70%. The counts of broken bonds differed by 28% of their mean. Bonds are judged by distance."], "members": [{"member": "Si(100)-(2×1), with one Br on each dimer atom", "note": "In r²SCAN: The Ar is reflected, and keeps 13.93 eV (27.9% of its energy). Nothing else leaves within 698 fs. No bond is left broken or new.", "r²SCAN": 27.9}, {"member": "Si(100)-(2×1), with one Cl on each dimer atom", "note": "In r²SCAN: The Ar is reflected, and keeps 7.57 eV (15.1% of its energy). Nothing else leaves within 427 fs. Once relaxed, atoms of the slab that have moved by over 1 Å: 3 Si and 3 Cl (the deepest began 2.7 Å beneath the host's top). The furthest move is 9.24 Å. Bonds between its remaining atoms that are broken: 3 Si–Si and 1 Si–Cl. New ones: 2 Si–Si and 2 Si–Cl (2.25 to 2.50 Å).", "r²SCAN": 15.1}, {"member": "Si(100)-(2×1), with one F on each dimer atom", "note": "In r²SCAN: The Ar is reflected, and keeps 2.04 eV (4.1% of its energy). Knocked off the top: F and F. Once relaxed, the slab's remaining atoms are within 0.2 Å of their places, and no bond between them is broken or new.", "r²SCAN": 4.1}, {"member": "Si(100)-(2×1), with one H on each dimer atom", "note": "In r²SCAN: The Ar is reflected, and keeps 18.30 eV (36.6% of its energy). Nothing else leaves within 328 fs. No bond is left broken or new. Its own record lists a doubt.", "r²SCAN": 36.6}, {"member": "bare Si(100), with buckled dimers (p(2×2))", "note": "In r²SCAN: The Ar is reflected, and keeps 1.06 eV (2.1% of its energy). Knocked off the top: Si. Once relaxed, atoms of the slab that have moved by over 1 Å: 3 Si (the deepest began 0.7 Å beneath the host's top), of which 1 took a like atom's place. The furthest move is 5.43 Å. Bonds between its remaining atoms that are broken: 4 Si–Si. New ones: 6 Si–Si (2.31 to 2.72 Å). Its own record lists a doubt.", "r²SCAN": 2.1}, {"member": "bare Si(100), with buckled dimers (p(2×2)), after adding 13.5 F per nm²", "note": "In r²SCAN: The Ar is reflected, and keeps 2.75 eV (5.5% of its energy). Knocked clear, but skimming along the surface, with its fate open: F. Once relaxed, atoms of the slab that have moved by over 1 Å: 3 Si and 4 F (the deepest began 2.1 Å beneath the host's top), of which 2 took a like atom's place (1 with no change of bonds, as when a group turns). The furthest move is 4.06 Å. Bonds between its remaining atoms that are broken: 6 Si–Si and 1 Si–F. New ones: 10 Si–Si and 1 Si–F (1.59 to 2.46 Å). Its own record lists a doubt.", "r²SCAN": 5.5}]}, {"quantity": "the projectile's greatest depth beneath the top layer of Si atoms, in Å", "methods_and_checks": ["Each value is from one trajectory of a neutral atom into a slab at rest, by Born–Oppenheimer dynamics in VASP in the functional that is named. It hasn't been checked against measurements. That layer's height is the one above which the slab at rest has about one such atom per 30 Å²."], "members": [{"member": "Si(100)-(2×1), with one Br on each dimer atom", "note": "Its highest Si, which is bonded to 3 Si and 1 Br, lies 0.0 Å above that layer, and its highest atom of any kind 2.1 Å.", "r²SCAN": 1.29}, {"member": "Si(100)-(2×1), with one Cl on each dimer atom", "note": "Its highest Si, which is bonded to 3 Si and 1 Cl, lies 0.0 Å above that layer, and its highest atom of any kind 1.9 Å.", "r²SCAN": -2.76}, {"member": "Si(100)-(2×1), with one F on each dimer atom", "note": "Its highest Si, which is bonded to 3 Si and 1 F, lies 0.0 Å above that layer, and its highest atom of any kind 1.5 Å.", "r²SCAN": -1.81}, {"member": "Si(100)-(2×1), with one H on each dimer atom", "note": "Its highest Si, which is bonded to 3 Si and 1 H, lies 0.0 Å above that layer, and its highest atom of any kind 1.4 Å. Its own record lists a doubt.", "r²SCAN": -0.4}, {"member": "bare Si(100), with buckled dimers (p(2×2))", "note": "Its highest Si, which is bonded to 3 Si, lies 0.0 Å above that layer, and its highest atom of any kind 0.0 Å. Its own record lists a doubt.", "r²SCAN": 0.02}, {"member": "bare Si(100), with buckled dimers (p(2×2)), after adding 13.5 F per nm²", "note": "Its highest Si, which is bonded to 2 Si and 2 F, lies 0.2 Å above that layer, and its highest atom of any kind 1.2 Å. Its own record lists a doubt.", "r²SCAN": -0.32}]}, {"quantity": "the greatest kinetic energy of any of the slab's atoms, in eV", "methods_and_checks": ["Each value is from one trajectory of a neutral atom into a slab at rest, by Born–Oppenheimer dynamics in VASP in the functional that is named. It hasn't been checked against measurements."], "members": [{"member": "Si(100)-(2×1), with one Br on each dimer atom", "r²SCAN": 12.08}, {"member": "Si(100)-(2×1), with one Cl on each dimer atom", "r²SCAN": 35.24}, {"member": "Si(100)-(2×1), with one F on each dimer atom", "r²SCAN": 37.92}, {"member": "Si(100)-(2×1), with one H on each dimer atom", "note": "Its own record lists a doubt.", "r²SCAN": 8.4}, {"member": "bare Si(100), with buckled dimers (p(2×2))", "note": "Its own record lists a doubt.", "r²SCAN": 23.89}, {"member": "bare Si(100), with buckled dimers (p(2×2)), after adding 13.5 F per nm²", "note": "Its own record lists a doubt.", "r²SCAN": 10.98}]}, {"quantity": "the potential energy at the step with the greatest force on the projectile, in eV", "methods_and_checks": ["Single points in VASP on structures from one r²SCAN trajectory for each member, counted from the slab at rest and the projectile far away. All the methods share those structures, and what an impact leaves is partly chance, so their agreement doesn't make a jump between members a trend. No such energy has been checked against a measurement."], "members": [{"member": "Si(100)-(2×1), with one Br on each dimer atom", "r²SCAN": 22.37, "r²SCAN+rVV10": 22.12, "PBEsol": 20.68, "RPBE": 23.03, "HSE06": 22.48}, {"member": "Si(100)-(2×1), with one Cl on each dimer atom", "r²SCAN": 21.65, "r²SCAN+rVV10": 21.47, "PBEsol": 20.41, "RPBE": 21.77}, {"member": "Si(100)-(2×1), with one F on each dimer atom", "r²SCAN": 17.94, "r²SCAN+rVV10": 17.8, "PBEsol": 17.03, "RPBE": 18.15}, {"member": "Si(100)-(2×1), with one H on each dimer atom", "note": "Its own record lists a doubt.", "r²SCAN": 11.35, "r²SCAN+rVV10": 11.2, "PBEsol": 10.55, "RPBE": 11.69}, {"member": "bare Si(100), with buckled dimers (p(2×2))", "note": "Its own record lists a doubt.", "r²SCAN": 22.29, "r²SCAN+rVV10": 22.12, "PBEsol": 21.01, "RPBE": 22.69}, {"member": "bare Si(100), with buckled dimers (p(2×2)), after adding 13.5 F per nm²", "note": "Its own record lists a doubt.", "r²SCAN": 22.41, "r²SCAN+rVV10": 22.19, "PBEsol": 20.92, "RPBE": 22.72}], "agreement": {"margin": 0.2, "all methods": {"on_each_member's_sign": {"agree": 6, "disagree": 0}, "on_each_pair's_order": {"agree": 12, "disagree": 2, "too_close_to_tell": 1}}, "r²SCAN+rVV10 against r²SCAN": {"on_each_member's_sign": {"agree": 6, "disagree": 0}, "on_each_pair's_order": {"agree": 12, "disagree": 0, "too_close_to_tell": 3}, "mean_difference": -0.185, "mean_absolute_difference_as_percent_of_the_mean_size": 0.9, "mean_absolute_difference_in_changes_between_members_as_percent_of_their_mean_size": 1.1}, "PBEsol against r²SCAN": {"on_each_member's_sign": {"agree": 6, "disagree": 0}, "on_each_pair's_order": {"agree": 12, "disagree": 0, "too_close_to_tell": 3}, "mean_difference": -1.23, "mean_absolute_difference_as_percent_of_the_mean_size": 6.3, "mean_absolute_difference_in_changes_between_members_as_percent_of_their_mean_size": 9.0}, "RPBE against r²SCAN": {"on_each_member's_sign": {"agree": 6, "disagree": 0}, "on_each_pair's_order": {"agree": 12, "disagree": 0, "too_close_to_tell": 3}, "mean_difference": 0.34, "mean_absolute_difference_as_percent_of_the_mean_size": 1.7, "mean_absolute_difference_in_changes_between_members_as_percent_of_their_mean_size": 4.8}}}, {"quantity": "the lasting energy of the relaxed slab and of all that left it, in eV", "methods_and_checks": ["Single points in VASP on structures from one r²SCAN trajectory for each member, counted from the slab at rest and the projectile far away. All the methods share those structures, and what an impact leaves is partly chance, so their agreement doesn't make a jump between members a trend. No such energy has been checked against a measurement. The periodic cells are small, which can change what leaves and the damage. Such cells were tested against much larger ones with Ar, on a learned potential. Where either cell lost an atom off its top, both lost as many in about 70%. The counts of broken bonds differed by 28% of their mean. Bonds are judged by distance."], "members": [{"member": "Si(100)-(2×1), with one Br on each dimer atom", "note": "No bond is left broken or new."}, {"member": "Si(100)-(2×1), with one Cl on each dimer atom", "note": "One k-point couples the damage to its periodic images, so each method's value includes +0.27 eV, by which a shifted 2×2 mesh changes r²SCAN's on the same structures.", "r²SCAN": 5.24, "r²SCAN+rVV10": 5.2, "PBEsol": 4.58, "RPBE": 4.98}, {"member": "Si(100)-(2×1), with one F on each dimer atom", "note": "One k-point couples the damage to its periodic images, so each method's value includes +0.04 eV, by which a shifted 2×2 mesh changes r²SCAN's on the same structures.", "r²SCAN": 11.4, "r²SCAN+rVV10": 11.48, "PBEsol": 12.11, "RPBE": 10.99}, {"member": "Si(100)-(2×1), with one H on each dimer atom", "note": "No bond is left broken or new. Its own record lists a doubt."}, {"member": "bare Si(100), with buckled dimers (p(2×2))", "note": "One k-point couples the damage to its periodic images, so each method's value includes +0.59 eV, by which a shifted 2×2 mesh changes r²SCAN's on the same structures. Its own record lists a doubt.", "r²SCAN": 6.57, "r²SCAN+rVV10": 6.68, "PBEsol": 6.36, "RPBE": 5.86}, {"member": "bare Si(100), with buckled dimers (p(2×2)), after adding 13.5 F per nm²", "note": "It's left out, since something that couldn't get away along the normal was taken out. Its own record lists a doubt."}], "agreement": {"margin": 0.3, "all methods": {"on_each_member's_sign": {"agree": 3, "disagree": 0}, "on_each_pair's_order": {"agree": 3, "disagree": 0}}, "r²SCAN+rVV10 against r²SCAN": {"on_each_member's_sign": {"agree": 3, "disagree": 0}, "on_each_pair's_order": {"agree": 3, "disagree": 0}, "mean_difference": 0.05, "mean_absolute_difference_as_percent_of_the_mean_size": 1.0, "mean_absolute_difference_in_changes_between_members_as_percent_of_their_mean_size": 2.4}, "PBEsol against r²SCAN": {"on_each_member's_sign": {"agree": 3, "disagree": 0}, "on_each_pair's_order": {"agree": 3, "disagree": 0}, "mean_difference": -0.0533, "mean_absolute_difference_as_percent_of_the_mean_size": 6.8, "mean_absolute_difference_in_changes_between_members_as_percent_of_their_mean_size": 22.2}, "RPBE against r²SCAN": {"on_each_member's_sign": {"agree": 3, "disagree": 0}, "on_each_pair's_order": {"agree": 3, "disagree": 0}, "mean_difference": -0.46, "mean_absolute_difference_as_percent_of_the_mean_size": 5.9, "mean_absolute_difference_in_changes_between_members_as_percent_of_their_mean_size": 7.3}}}]}